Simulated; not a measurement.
{"formula": "CsNaHgTe2", "space_group": "I-4m2", "property": "band gap", "method": {"name": "HSE06, without phonons or spin–orbit coupling, but for the values that name the coupling", "program": "dft", "known_error": "In our tests on 150 semiconductors to which it gave 1 to 4 eV, HSE06 missed the measured gap by 0.3 eV on average, and was up to about 1 eV too narrow in ionic ones."}, "notes": ["The change that spin–orbit coupling makes to the gap is from HSE06 made self-consistent with it.", "In our tests on 16 gaps under 4 eV, HSE06 with the coupling was 0.2 eV narrower than measured on average, and it can be 1 eV narrower in an ionic crystal."], "structure": {"cell": {"a": 4.761, "c": 15.556}, "sites": [["Cs", "2a", 0, 0, 0], ["Na", "2c", 0, 0.5, 0.25], ["Hg", "2d", 0, 0.5, 0.75], ["Te", "4e", 0, 0, 0.3633]], "relaxed_in": "r²SCAN+rVV10", "starting_structure": "a guess, made by putting other elements into a known structure and scaling its cell"}, "values": {"band_gap_eV": 1.12, "gap_type": "direct", "valence_top_at": "Γ", "conduction_bottom_at": "Γ", "least_direct_gap_eV": 1.12, "band_gap_with_spin_orbit_eV": 0.92, "least_direct_gap_with_spin_orbit_eV": 0.92}, "ground_state": {"method": "r²SCAN+rVV10", "program": "dft", "energy_above_hull_meV_per_atom": 0, "band_gap_eV": 0.76, "band_gap_with_spin_orbit_eV": 0.6, "magnetic_order": "none"}, "run_times": {"this_property": ["HSE06 single point with band energies (5 atoms, 147 k-points, bands at 3 k-points): 27 s on 16 vCPUs (AMD EPYC).", "HSE06 single point (5 atoms, 32 k-points): 9 s on 16 vCPUs (Intel Xeon).", "HSE06+SOC single point (5 atoms, 32 k-points): 41 s on 16 vCPUs (AMD EPYC).", "Together these used 21 vCPU-minutes."]}}